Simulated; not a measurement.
{"formula": "Fr3Rb2AtO6", "space_group": "C2/m", "property": "orbital make-up of the electronic states", "method": {"name": "r²SCAN, with Löwdin's projections of the states", "program": "our DFT code", "known_error": "In our tests on 61 crystals, our DFT code and VASP agreed within 0.05 eV on a centre and 1 point on a share nine times in ten, but another choice of orbitals often changes a share by 10 to 60% of itself, and typically moves a centre by 0.1 eV, or by 0.3 for an early metal's d and 0.7 for a metal's p."}, "notes": ["Our DFT code projects the states on free atoms' orbitals, made orthogonal by Löwdin's method, and our own script averages over energy, so counts and shares are approximate.", "A shell's centre is the mean energy of the middle 80% of its filled states, over all its element's atoms, and its marks are the means around their 10% and 90% points. Its count includes its share of the bonds, so a formally empty shell has one too.", "What a shell has below the lowest energy that is counted, as in the 2s bands of N, O and F, is left out, so its count can be short.", "Energies are from the valence-band top, and states are counted down to −12 eV, or −17 for Rb 4p. A shell may have gaps between its marks, so its centre is a mean and needn't be a level. Weight in a distant band can pull a mark far out, and the centre too.", "The shares of the highest filled and the lowest empty state are means over any states that are degenerate with them. Those within 0.3 eV can differ, since a flatter band nearby can outweigh that state.", "These states are calculated without spin–orbit coupling, which would split At 6p and Rb 4p.", "The remaining notes are on the crystal's structure and ground state.", "Nearly all the compounds of At and Fr from which the hull is built are copies of like elements' compounds, so a missing competing phase is likelier than usual.", "Spin–orbit coupling, left out unless a result names it, is strong in At. In our r²SCAN tests it raised four astatides' formation energies by 0.2 eV per At atom, lowered KAtF₄'s by as much, and narrowed the astatides' gaps by up to 0.9 eV.", "The gap in r²SCAN is typically 20 to 30% too narrow, by our tests."], "caution": "Some of these results are doubtful; see the notes after them.", "structure": {"cell": {"a": 6.952, "b": 12.061, "c": 6.957, "beta": 107.96}, "sites": [["Fr", "2a", 0, 0, 0], ["Fr", "4g", 0, 0.3276, 0], ["Rb", "4h", 0, 0.1666, 0.5], ["At", "2d", 0, 0.5, 0.5], ["O", "4i", 0.3254, 0, 0.6877], ["O", "8j", 0.1778, 0.3813, 0.6711]], "relaxed_in": "r²SCAN", "starting_structure": "a guess, made by putting other elements into another crystal's structure, with its cell estimated from like compounds, by learned potentials and a fit to DFT's volumes"}, "values": {"filled_shells": {"Rb 4p": {"electrons_per_atom": 6.0, "centre_eV": -9.7, "lower_mark_eV": -10.0, "upper_mark_eV": -9.4}, "At 6p": {"electrons_per_atom": 1.6, "centre_eV": -4.59, "lower_mark_eV": -4.7, "upper_mark_eV": -4.5}, "O 2p": {"electrons_per_atom": 5.1, "centre_eV": -1.23, "lower_mark_eV": -4.3, "upper_mark_eV": -0.1}}, "shares_within_0.3_eV_of_the_valence_band_top_percent": {"O 2p": 97, "the rest": 3}, "shares_within_0.3_eV_of_the_conduction_band_bottom_percent": {"O 2p": 54, "the rest": 46}, "shares_of_the_highest_filled_state_percent": {"O 2p": 97, "the rest": 3}, "shares_of_the_lowest_empty_state_percent": {"O 2p": 47, "the rest": 53}}, "ground_state": {"method": "r²SCAN", "program": "our DFT code", "energy_above_hull_meV_per_atom": 3, "magnetic_order": "none"}, "notes_on_the_results": {"notes": ["The highest energy at which Rb 4p holds most of the states is −9.42 eV, and the next band begins 1.35 eV above that.", "The rest of the states lies in shells that aren't named, such as most elements' outer s, or in no orbital, as between the atoms. At the conduction-band bottom it is so large that the named shells are a poor description. Most metals' empty p shells aren't projected on, so their neighbours' counts and shares take in part of that weight."]}, "run_times": {"this_property": ["Our DFT code, r²SCAN single point with density of states (12 atoms, 100 k-points, 900-point k-mesh for the density of states): 65 s on 16 vCPUs (Intel Xeon)."]}}